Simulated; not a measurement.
{"film": "amorphous In–Ga–Zn oxide (In:Ga:Zn = 4:1:1)", "defect": "an oxygen vacancy", "series": "Oxygen vacancies in amorphous In–Ga–Zn oxide (In:Ga:Zn = 4:1:1), from site to site", "method": "Plane-wave PAW DFT in our DFT code, at the one k-point (¼, ¼, ¼) and at the film's own fixed lattice. r²SCAN found the structures, with the middle of a smooth cutoff at 330 eV in the searches and then at 540 eV. HSE06, DD-PBE0 and HISS are single points at those structures, at 510 eV. DD-PBE0 has 1/ε∞ = 0.257 of exact exchange, by the film's calculated ε∞, and HISS is a double range-separated hybrid. An even number of electrons was relaxed without spin, and then tested for a lower magnetic state in r²SCAN, but in the hybrids only at saddles with a narrow gap. \"HSE06, relaxed\" is no single point, but has each structure converged again in HSE06. At each charge DFT relaxed starting structures about the site, and for a full shell that stayed there a learned potential proposed more. The lowest form at the site was taken, which needn't be the lowest in the cell. Where hops were searched, it then settled, step by step, into any lower minimum that it reaches with its electrons kept, either over less than 0.2 eV or, if that minimum is no hop away, by a way no higher than its lowest hop. Values are for the settled form unless they say otherwise. A vacancy lies at that O site of the perfect film which is left over when all O are matched to those by the least movement, so it can move while trapped electrons stay on some of the same metals. An ionised one often settles at another site, and its main level then includes that move. Annealing, which wasn't done, would let an ionised one find lower sites and the glass close up further about it, and so raise its levels. A hop moves an O or H by over 1.5 Å to another site, or changes what an H is bonded to. It keeps any trapped electrons at every minimum and saddle on its way, and in r²SCAN has a barrier back of at least 0.15 eV. Its barrier is r²SCAN's highest saddle over the start, with no zero-point energy or correction for images. Where it has several, those within 0.1 eV of that one were tested too, and some lower ones, as where its prefactor is large. Its rate adds the waiting time over any of them that lengthens the wait by a quarter or more in some method. An untested one may still be the slowest. A rate is along that one way, and counts no time in any minimum but the start. A hop's end may fall further. A single hop may be undone, so these aren't the activation energies of diffusion. Climbing-image nudged elastic bands (NEBs) ran towards the likeliest neighbouring minima. A saddle was sought at each hump, and any that converged was relaxed down both sides, until saddles, or NEBs with no hump, joined the two ends, or a few rounds had run. The lowest hops found are given, with each sort of end in turn. Rates are from harmonic transition-state theory with quantum modes and no thermal expansion, times Skodje and Truhlar's tunnelling factor for a parabolic barrier. A prefactor is one saddle's rate divided by exp(−barrier/kT), so it includes the zero-point energy, which the barrier leaves out. Every method's rate has r²SCAN's prefactor, in which any other mode within 15 cm⁻¹ of zero counts as 15. The modes are the whole cell's, at the lower cutoff. Structures and charges are r²SCAN's. In, Ga and Zn count as bonded to O within 2.65, 2.35 and 2.5 Å, and to H within 2.45, 2.2 and 2.25. A bond to O is broken or made if it passes that by 0.15 Å on both sides. Coordinates are in Å from the O, the vacant site, the H or the middle of two H.", "film's_making": "The film is modelled by 7 cubic, periodic and stoichiometric cells of 174 atoms, with no surface and no hydrogen of their own. A learned potential cooled each from a melt, at 10 K/ps from 1,900 to 700 K, at no pressure. 1 more of this film's cells was dropped for beginning to crystallise. r²SCAN relaxed the cells to zero pressure, though a cube keeps a shear stress of about 1 GPa, and aged them: it put a vacancy (neutral, and +2) or a proton at each O, or a hydride beside each metal atom, relaxed, undid that and relaxed again, and kept any form that was over 0.04 eV lower with no O–O or metal–metal bond. A wider search can still find lower ones. A sputtered or ALD film isn't made so, and its structure may differ.", "known_errors": "At 34 sites r²SCAN's search was repeated with twice the effort and another seed. Of their 50 lowest barriers, 37 stayed within 0.05 eV. The rest moved by a median of 24%, and three several-fold, mostly as the defect began in another form. At the full cutoff and with opposite finite differences, 12 hops' r²SCAN prefactors moved by 0.08 of a decade (root mean square; 20%), but the harmonic approximation itself wasn't tested. Converged again in cells eight times as large, in r²SCAN at the lower cutoff, 61 barriers moved by 0.10 eV (root mean square; 12% of their mean), and most where the defect rearranges the film widely. Nine more had saddles whose filled level lay over r²SCAN's conduction edge or within 0.3 eV of it, and at least four of those ionised. Even with their electrons kept at the defect, the nine fell by 25% on average (17% in HSE06 at those structures), and two by over 75%. At the same structures, 31 r²SCAN barriers differed in VASP by 0.05 eV (root mean square; 6%). Against the RPA at the same structures, 36 barriers of defects with H were on average 12% lower in r²SCAN, and 7 to 8% in HSE06 and DD-PBE0, while HISS's scattered by 12%. For 24 of bare vacancies, the root mean square difference was 5% in HSE06 and DD-PBE0, 10% in r²SCAN and 14% in HISS. ", "lab_check": "We found no measured barrier or rate that is known to be this defect's, so these values are unchecked. Models of films' anneals and transistors' drift that were built on like calculations have missed their tests against measurements.", "cell": {"atoms": "In48 Ga12 Zn12 O102", "side_Å": 13.17, "film's_density_g/cm³": 6.37}, "site": "cell 5, site 165 (In4), an O that was chosen at random, apart from its cell's others", "charges": [{"charge": "+2", "start": {"vacant_O_site_in_the_perfect_film,_which_isn't_the_chosen_one": {"its_metals_(and_how_many_O_each_has)": "Zn at 1.98 Å (4 O), In at 2.05 Å (6 O), In at 2.13 Å (5 O)", "Bader_charge_e": -1.3, "electron's_potential_energy_over_the_mean_at_O_eV": 0.83}}, "search": "22 relaxations at neighbouring places, 34 NEBs and 41 saddles, after pooling with another search in this cell", "hops": [{"hop": "the vacancy moves", "saddles_on_the_way": 1, "film's_change": {"furthest_move": "O by 1.98 Å", "move_over_0.5_Å": "8 O", "bonds_broken": "4 In–O and 1 Zn–O", "bonds_made": "4 In–O and 1 Ga–O"}, "saddle": {"its_unstable_mode_moves_most": "O", "moving_O's_metals": "Ga at 1.82 Å (4 O), Zn at 1.88 Å (5 O)", "atoms_within_3.5_Å_of_the_moving_O_xyz": "O 0.00 0.00 0.00; Ga -0.62 -1.70 0.16; Zn -0.26 1.21 1.42; Ga 0.39 1.94 -1.52; O 1.34 2.27 0.33; In 2.72 0.58 -0.18; O -1.34 -1.99 -1.50; O 1.04 -2.65 0.31; O 1.96 0.91 -2.06; O -0.73 0.91 -2.76; O -1.69 0.01 2.57; In -2.40 -0.21 -2.05; O 1.00 1.02 3.00; O -1.00 3.08 -0.75; O -1.39 -2.84 1.37", "imaginary_wavenumber_cm⁻¹": 83}, "end": {"metals_about_the_emptied_site": "InGaZn2"}, "end_over_the_start_eV": {"r²SCAN": 0.31, "HSE06": 0.39, "DD-PBE0": 0.39, "HISS": 0.48, "HSE06, relaxed": 0.37}, "barrier's_range_across_methods": {"eV": 0.24, "percent_of_their_mean": 33}, "repeats": [{"method": "Exact exchange with RPA correlation in our DFT code, on r²SCAN's orbitals, with a screening cutoff of 200 eV and at the same k-point and structures. The program warns of so coarse a mesh, but in one InGaZnO₄ cell a 2×2×2 one moved a level and two barriers by under 0.01 eV (about 1% of a barrier).", "barrier_eV": 0.74}], "zero-point_change_eV": -0.04, "rates": {"100 °C": {"prefactor_THz": 15.0, "log10_of_the_rate_per_second": {"r²SCAN": 4.7, "HSE06": 3.6, "DD-PBE0": 3.4, "HISS": 1.5}, "range_in_decades": 3.3}, "250 °C": {"prefactor_THz": 13.0, "log10_of_the_rate_per_second": {"r²SCAN": 7.1, "HSE06": 6.3, "DD-PBE0": 6.2, "HISS": 4.8}, "range_in_decades": 2.3}, "400 °C": {"prefactor_THz": 12.0, "log10_of_the_rate_per_second": {"r²SCAN": 8.4, "HSE06": 7.8, "DD-PBE0": 7.7, "HISS": 6.6}, "range_in_decades": 1.8}}, "notes": ["At the saddle, relaxing in HSE06 led to another structure, with a move of 0.9 Å, so that has no value."]}, {"hop": "the vacancy moves", "saddles_on_the_way": 2, "film's_change": {"furthest_move": "O by 1.61 Å", "move_over_0.5_Å": "2 O and 1 Zn", "bonds_broken": "2 In–O and 1 Zn–O", "bonds_made": "2 In–O, 1 Ga–O and 1 Zn–O"}, "saddle": {"its_unstable_mode_moves_most": "O", "moving_O's_metals": "Zn at 1.93 Å (5 O), In at 1.99 Å (5 O), In at 2.61 Å (6 O)", "atoms_within_3.5_Å_of_the_moving_O_xyz": "O 0.00 0.00 0.00; Zn 0.03 1.28 -1.43; In -0.71 -1.63 0.88; In -1.19 1.58 1.70; Zn 2.33 -0.46 -1.21; O -0.62 -0.25 2.63; O 2.02 1.44 -1.18; O -0.82 2.69 -0.02; O -0.62 -0.30 -2.95; O -1.54 -2.71 -0.90", "imaginary_wavenumber_cm⁻¹": 140}, "end": {"metals_about_the_emptied_site": "In3Zn2"}, "end_over_the_start_eV": {"r²SCAN": 0.41, "HSE06": 0.45, "DD-PBE0": 0.46, "HISS": 0.53, "HSE06, relaxed": 0.44}, "barrier_eV": {"r²SCAN": 0.7, "HSE06": 0.79, "DD-PBE0": 0.8, "HISS": 0.88, "HSE06, relaxed": 0.78}, "barrier's_range_across_methods": {"eV": 0.18, "percent_of_their_mean": 23}, "zero-point_change_eV": 0.0, "rates": {"100 °C": {"prefactor_THz": 0.89, "log10_of_the_rate_per_second": {"r²SCAN": 2.5, "HSE06": 1.3, "DD-PBE0": 1.2, "HISS": 0.0, "HSE06, relaxed": 1.4}, "range_in_decades": 2.5}, "250 °C": {"log10_of_the_rate_per_second": {"r²SCAN": 5.2, "HSE06": 4.3, "DD-PBE0": 4.3, "HISS": 3.4, "HSE06, relaxed": 4.5}, "range_in_decades": 1.8}, "400 °C": {"prefactor_THz": 0.86, "log10_of_the_rate_per_second": {"r²SCAN": 6.7, "HSE06": 6.0, "DD-PBE0": 6.0, "HISS": 5.3, "HSE06, relaxed": 6.1}, "range_in_decades": 1.4}}}, {"hop": "the vacancy moves", "saddles_on_the_way": 2, "film's_change": {"furthest_move": "O by 2.52 Å", "move_over_0.5_Å": "6 O, 4 In, 1 Zn and 1 Ga", "bonds_broken": "8 In–O, 1 Ga–O and 2 Zn–O", "bonds_made": "8 In–O, 1 Ga–O and 2 Zn–O"}, "saddle": {"its_unstable_mode_moves_most": "O", "moving_O's_metals": "In at 2.01 Å (5 O), In at 2.08 Å (5 O)", "atoms_within_3.5_Å_of_the_moving_O_xyz": "O 0.00 0.00 0.00; In 1.71 0.02 1.06; In -1.28 -1.50 0.64; O -2.36 0.25 1.34; Zn -1.28 1.61 1.90; Zn -0.72 -1.11 -2.67; O -1.77 0.62 -2.33; O -1.10 -2.50 -1.42; O 1.42 -2.29 1.55; In -3.02 0.65 -0.64; O 2.18 2.08 1.03; O 0.96 -0.21 -3.05; O 3.22 -0.55 -0.36; In -0.02 1.75 -2.88; Ga 2.60 -0.45 -2.14", "imaginary_wavenumber_cm⁻¹": 81}, "end": {"metals_about_the_emptied_site": "In2GaZn"}, "end_over_the_start_eV": {"r²SCAN": 0.12, "HSE06": 0.17, "DD-PBE0": 0.17, "HISS": 0.22}, "barrier_eV": {"r²SCAN": 1.13, "HSE06": 1.23, "DD-PBE0": 1.24, "HISS": 1.39}, "barrier's_range_across_methods": {"eV": 0.25, "percent_of_their_mean": 20}, "zero-point_change_eV": 0.01, "rates": {"100 °C": {"log10_of_the_rate_per_second": {"r²SCAN": -3.5, "HSE06": -4.7, "DD-PBE0": -4.9, "HISS": -6.9}, "range_in_decades": 3.4}, "250 °C": {"prefactor_THz": 0.7, "log10_of_the_rate_per_second": {"r²SCAN": 0.9, "HSE06": 0.0, "DD-PBE0": -0.1, "HISS": -1.5}, "range_in_decades": 2.5}, "400 °C": {"prefactor_THz": 0.69, "log10_of_the_rate_per_second": {"r²SCAN": 3.3, "HSE06": 2.7, "DD-PBE0": 2.6, "HISS": 1.4}, "range_in_decades": 1.9}}, "notes": ["At the saddle, relaxing in HSE06 led to another structure, with a move of 0.6 Å, so that has no value.", "At the end, relaxing in HSE06 led to another structure, with a move of 1.0 Å, so that has no value."]}]}, {"charge": "0", "start": {"vacant_O_site_in_the_perfect_film": {"its_metals_(and_how_many_O_each_has)": "In at 2.11 Å (5 O), In at 2.15 Å (6 O), In at 2.17 Å (6 O), In at 2.54 Å (6 O)", "Bader_charge_e": -1.28, "electron's_potential_energy_over_the_mean_at_O_eV": -0.23}, "trapped_electrons": {"of_the_highest_filled_level": "In with 4 O has 19% (and gains 0.65 e), In with 5 O has 12% (and gains 0.38 e), In with 5 O has 6% (and gains 0.17 e)", "closest_of_those_metals": "In–In at 2.92 Å, against 3.17 in the perfect film"}}, "search": "14 relaxations at neighbouring places, 15 NEBs and 16 saddles", "ionising": "It can give electrons to the conduction band. In r²SCAN the lowest such way found has its top 0.99 eV over the start. That is only an upper bound, and has no rate, since the band lies well over its true edge at this k-point.", "hops": [{"hop": "the vacancy moves", "saddles_on_the_way": 2, "film's_change": {"furthest_move": "O by 2.82 Å", "move_over_0.5_Å": "1 O and 1 In", "bonds_broken": "3 In–O and 2 Zn–O", "bonds_made": "2 In–O"}, "saddle": {"its_unstable_mode_moves_most": "O", "moving_O's_metals": "In at 2.09 Å (5 O), In at 2.09 Å (4 O), In at 2.15 Å (3 O)", "atoms_within_3.5_Å_of_the_moving_O_xyz": "O 0.00 0.00 0.00; In -0.11 0.94 -1.86; In 1.45 1.07 1.06; In -0.61 -1.99 0.52; O 0.04 2.67 -0.55; O -2.81 0.90 -0.11; In 1.24 -2.13 -1.66; O 2.10 -0.56 2.13; O 2.83 1.23 -0.43; In -1.81 2.59 0.63; O 0.31 -0.86 -3.14; O -0.47 -1.99 2.57; O -2.70 -2.22 0.10", "imaginary_wavenumber_cm⁻¹": 70}, "end": {"trapped_electrons": {"of_the_highest_filled_level": "In with 3 O has 28% (and gains 0.83 e)"}, "metals_about_the_emptied_site": "In3Zn"}, "end_over_the_start_eV": {"r²SCAN": 0.57, "HSE06": 0.68, "DD-PBE0": 0.73, "HISS": 0.95, "HSE06, relaxed": 0.65}, "barrier_eV": {"r²SCAN": 0.76, "HSE06": 0.73, "DD-PBE0": 0.75, "HSE06, relaxed": 0.74}, "barrier's_range_across_methods": {"eV": 0.07, "percent_of_their_mean": 10}, "repeats": [{"method": "Exact exchange with RPA correlation in our DFT code, on r²SCAN's orbitals, with a screening cutoff of 200 eV and at the same k-point and structures. The program warns of so coarse a mesh, but in one InGaZnO₄ cell a 2×2×2 one moved a level and two barriers by under 0.01 eV (about 1% of a barrier)."}], "zero-point_change_eV": 0.0, "rates": {"100 °C": {"prefactor_THz": 4.0, "log10_of_the_rate_per_second": {"r²SCAN": 2.3, "HSE06": 2.7, "DD-PBE0": 2.5, "HISS": 1.7, "HSE06, relaxed": 2.6}, "range_in_decades": 1.0}, "250 °C": {"prefactor_THz": 4.2, "log10_of_the_rate_per_second": {"r²SCAN": 5.3, "HSE06": 5.6, "DD-PBE0": 5.4, "HISS": 4.8, "HSE06, relaxed": 5.5}, "range_in_decades": 0.7}, "400 °C": {"prefactor_THz": 4.2, "log10_of_the_rate_per_second": {"r²SCAN": 6.9, "HSE06": 7.1, "DD-PBE0": 7.0, "HISS": 6.6, "HSE06, relaxed": 7.1}, "range_in_decades": 0.6}}, "notes": ["At the end, in r²SCAN and HSE06, the highest filled level lies over the conduction edge or within 0.3 eV of it, so in a larger cell the band may take its electrons.", "In DD-PBE0 and HISS there is little or no barrier back, so the end wouldn't last."]}]}], "note_on_the_runs": "A run of rough relaxations has up to four, with the time of all and the steps of the longest.", "run_times": ["rough r²SCAN relaxations of a search, in our DFT code, 11 runs (173 atoms): 125 to 388 s each on 8 vCPUs (AMD EPYC, Intel Xeon).", "rough r²SCAN bands, with their saddles and descents, in our DFT code, 49 runs (173 atoms): 177 to 2,406 s each on 8 vCPUs (AMD EPYC).", "a rough r²SCAN saddle and its descents, in our DFT code, 2 runs (173 atoms): 289 to 300 s each on 4 vCPUs (AMD EPYC).", "r²SCAN saddle search and single point, in our DFT code, 5 runs (173 atoms): 257 to 426 s each on 8 vCPUs (AMD EPYC, AMD EPYC 9755).", "single points in HSE06, DD-PBE0, HISS, with the search for lower states, in our DFT code, 2 runs (173 atoms): 40 s each on one H100.", "HSE06 saddle search and single point, in our DFT code (173 atoms): 50 s on one H100.", "r²SCAN relaxation and single point, in our DFT code, 4 runs (173 atoms): 305 to 655 s each on 8 vCPUs (AMD EPYC, AMD EPYC 9755).", "HSE06 relaxation and single point, in our DFT code (173 atoms): 23 s on one H100.", "the whole cell's rough r²SCAN force constants, by finite differences, in our DFT code, 3 runs (173 atoms): 173 to 188 s each on one H100.", "single points in HSE06, DD-PBE0, HISS, with the search for lower states, in our DFT code, 6 runs (173 atoms): 43 to 103 s each on one H200.", "HSE06 saddle search and single point, in our DFT code, 3 runs (173 atoms): 33 to 61 s each on one H200.", "HSE06 relaxation and single point, in our DFT code, 3 runs (173 atoms): 21 to 28 s each on one H200.", "the whole cell's rough r²SCAN force constants, by finite differences, in our DFT code, 4 runs (173 atoms): 179 to 196 s each on one H200.", "single point with r²SCAN, then the RPA, in our DFT code, 2 runs (173 atoms): 314 to 316 s each on one H100.", "single point with r²SCAN, then the RPA, in our DFT code, 2 runs (173 atoms): 105 to 110 s each on one H200.", "single points in r²SCAN, HSE06, DD-PBE0, HISS, with the search for lower states, in our DFT code, 3 runs (173 atoms): 42 to 128 s each on one H100."]}